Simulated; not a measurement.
{"material": "F-43m CdS(111)A on P-3m1 MgO₂H₂(0001)", "family": "junctions of semiconductors and insulators", "design": {"substrate": "MgO2H2", "film": "CdS F-43m", "fit": 1}, "method": "One abrupt interface between two stoichiometric slabs in vacuum, at 0 K, with the film strained to the substrate. Indices are on the axes of each space group's standard setting. Each crystal was relaxed beforehand in r²SCAN+rVV10 in VASP. The learned potential PET-MAD ranked its faces and endings, and with D3 chose the arrangement, and but for magnetic metals and some other magnets set the film's thinning and inner displacements and each slab's far face, which DFT holds as they are. r²SCAN+rVV10 in our DFT code (PAW, 480 eV, dipole correction) relaxed up to 6 Å on each side of the interface, and the same atoms of each slab alone, for up to three pairs of endings. The values are those of the pair with the highest work of separation less the cost of its two cuts, which is the potential's less what the bare slabs gain in DFT. Band edges are those of the unstrained bulk crystals in HSE06, plus any spin–orbit shift from r²SCAN in VASP, lined up by the atoms' potentials in each slab's middle, and followed to the interface along any field there.", "check_against_measurements": {"summary": "The valence offsets were compared with published measurements on 103 pairs, whatever face was measured, and the conduction offsets on 40, many of them derived from measured gaps. They were 0.91 and 0.93 eV off (root mean square). Half of the valence offsets were within 0.38 eV, but 19 missed by over 1 eV, and the worst by 3.9 eV. Sorted afterwards, those with a face that is said to be made neutral by a partly filled plane, or with a warning of a field, did no better than predicting no change, and those with a gap of over 6 eV were about 1.2 eV off. The work and the dipole are unchecked. About a fifth of the library was added after this comparison: most of its magnets, ordered alloys and semimetals, every crystal of over 24 atoms, and those with Pr, Nd or a noble gas.", "properties": {"valence offset": {"bar": "missed, with a mean error in a change of 0.92 eV, against a bar of 0.35 and 1.76 for predicting no change", "least_change_taken_as_resolved": "0.95 eV"}, "conduction offset": {"bar": "missed, with a mean error in a change of 0.70 eV, against a bar of 0.35 and 1.42 for predicting no change", "least_change_taken_as_resolved": "0.95 eV"}}}, "known_limit": "Our DFT code often warns that a k-mesh, which is shifted off Γ, lacks the crystal's symmetry. For 107 bulk crystals with that warning, the HSE06 gaps were within 0.1 eV of VASP's. Its effect on the slabs is untested.", "warnings": ["Nothing tests how far the two crystals would react in time, or whether this interface could be grown. Other faces, endings or oxygen contents can give very different values."], "caution": "Some of these results are doubtful; see the notes after them.", "substrate": {"formula": "MgO2H2", "space_group": "P-3m1", "lattice_lengths_A": [3.12, 3.12, 4.574], "face": "(0001)", "cells_in_the_ending": 1, "outer_planes_before_relaxing": "H, O at 1.0 Å, Mg at 2.0 Å", "on_the_relaxed_bare_face": "each element's outermost atom lies at a depth of 0.0 Å for H, 1.0 Å for O and 2.0 Å for Mg", "hse06_gap_eV": 6.54, "r2scan_rvv10_gap_without_spin_orbit_coupling_eV": 5.34, "spin_orbit_coupling_included": false, "bare_ionisation_energy_eV": 5.52, "bare_electron_affinity_eV": -1.03}, "film": {"formula": "CdS", "space_group": "F-43m", "lattice_lengths_A": [5.862, 5.862, 5.862], "face": "(111)A", "cells_in_the_ending": 4, "outer_planes_before_relaxing": "Cd₃, S₄ at 0.8 Å", "on_the_relaxed_bare_face": "each element's outermost atom lies at a depth of 0.0 Å for Cd and 0.1 Å for S", "note": "The lattice lengths are the unstrained crystal's, and the bare levels the strained film's.", "hse06_gap_eV": 2.11, "r2scan_rvv10_gap_without_spin_orbit_coupling_eV": 1.5, "spin_orbit_coupling_included": true, "bare_ionisation_energy_eV": 5.89, "bare_electron_affinity_eV": 3.78}, "fit": "4 cells of CdS(111)A on 7 of MgO₂H₂(0001), with [01-1] along [5-4-10], in 59.0 Å² and 196 atoms; the film is strained by −0.4% and −0.4% in the plane and +0.4% along its normal", "values": {"valence_offset_eV": 0.95, "conduction_offset_eV": -3.48, "work_of_separation_J_per_m2": 0.42, "shortest_distance_across_A": 2.3, "interface_dipole_eV": 1.32, "alignment": "straddling (type I), with the lower conduction edge in CdS and the higher valence edge in CdS"}, "standard_errors": {}, "definitions": {"valence_offset_eV": "The film's valence edge less the substrate's.", "conduction_offset_eV": "The film's conduction edge less the substrate's.", "work_of_separation_J_per_m2": "The energy to part the interface into two relaxed slabs, with the film still strained.", "shortest_distance_across_A": "The shortest distance between an atom of the substrate and one of the film.", "interface_dipole_eV": "How far joining raises the film's levels against the substrate's, from where a common vacuum level puts them."}, "search": ["the learned potential PET-MAD, with D3's dispersion, relaxed 32 placings of 2 pairs of endings, and has a work of separation of 0.46 J/m² for this one", "MgO₂H₂ ends, before relaxing and in one cell of its face, in H, O at 1.0 Å, Mg at 2.0 Å", "CdS(111)A is made neutral by a partly filled outer plane, and ends, before relaxing and in 4 cells of its face, in Cd₃, S₄ at 0.8 Å"], "other_endings": ["in the same DFT with CdS ending in S, Cd₄ at 2.5 Å, which ranks 0.33 J/m² behind: valence offset −1.09 eV, conduction offset −5.52 eV, dipole +0.05 eV and work of separation 0.14 J/m², with a bare ionisation energy of 6.65 eV for CdS and S–H nearest across (its joined cell's furthest atom, of S, moved 2.53 Å; less sure, for charge in r²SCAN's own bands, a rearranged joined cell and a rearranged bare slab)"], "bonding": "shortest distance across 2.30 Å (S–H, the film's atom first); contacts within 1.17 times their covalent radii and 0.7 Å of both atoms' shortest: none", "structure": {"cell_A": [[-1.56, 8.105, 0.0], [-6.239, -5.404, 0.0], [0.0, 0.0, 56.0]], "symbols": "H O Mg O H H O Mg O H H O Mg O H H O Mg O H H O Mg O H H O Mg O H H O Mg O H H O Mg O H H O Mg O H H O Mg O H H O Mg O H H O Mg O H H O Mg O H H O Mg O H H O Mg O H H O Mg O H H O Mg O H H O Mg O H H O Mg O H H O Mg O H H O Mg O H H O Mg O H H O Mg O H H O Mg O H H O Mg O H H O Mg O H H O Mg O H H O Mg O H Cd S S S S Cd Cd Cd Cd S S S S Cd Cd Cd Cd S S S S Cd Cd Cd Cd S S S S Cd Cd Cd Cd S S S S Cd Cd Cd Cd S S S S Cd Cd Cd Cd S S S S Cd Cd Cd", "substrate_atoms": 140, "positions_from_the_learned_potential_A": [[-3.11, -1.81, 7.09], [-3.11, -1.81, 8.04], [-4.68, -2.71, 9.07], [-4.67, -0.91, 10.11], [-4.68, -0.9, 11.07], [-3.12, -1.8, 11.69], [-3.12, -1.8, 12.66], [-4.68, -2.7, 13.69], [-4.68, -0.9, 14.73], [-4.68, -0.9, 15.7], [-3.12, -1.8, 16.27], [-3.12, -1.8, 17.23], [-4.68, -2.7, 18.27], [-4.68, -0.9, 19.31], [-4.7, -0.95, 20.27], [-3.1, -1.79, 20.86], [-3.12, -1.8, 21.82], [-4.67, -2.71, 22.88], [-4.67, -0.91, 23.92], [-4.71, -1.2, 24.83], [-4.67, 0.89, 7.09], [-4.67, 0.9, 8.04], [-6.23, -0.0, 9.07], [-6.23, 1.8, 10.11], [-6.24, 1.8, 11.07], [-4.68, 0.9, 11.69], [-4.68, 0.9, 12.66], [-6.24, 0.0, 13.69], [-6.24, 1.8, 14.73], [-6.24, 1.8, 15.7], [-4.68, 0.9, 16.27], [-4.68, 0.9, 17.23], [-6.24, 0.0, 18.27], [-6.24, 1.8, 19.31], [-6.19, 1.81, 20.27], [-4.67, 0.83, 20.9], [-4.68, 0.89, 21.86], [-6.24, 0.0, 22.96], [-6.23, 1.82, 23.92], [-5.99, 1.93, 24.84], [-1.55, 0.89, 7.09], [-1.55, 0.9, 8.04], [-3.12, -0.0, 9.07], [-3.11, 1.8, 10.11], [-3.12, 1.8, 11.07], [-1.56, 0.9, 11.69], [-1.56, 0.9, 12.66], [-3.12, 0.0, 13.69], [-3.12, 1.8, 14.73], [-3.12, 1.8, 15.7], [-1.56, 0.9, 16.27], [-1.56, 0.9, 17.23], [-3.12, 0.0, 18.27], [-3.12, 1.8, 19.31], [-3.14, 1.79, 20.27], [-1.56, 0.91, 20.91], [-1.56, 0.9, 21.87], [-3.12, -0.0, 22.92], [-3.13, 1.81, 23.92], [-3.08, 1.94, 24.87], [-3.11, 3.59, 7.09], [-3.11, 3.6, 8.04], [-4.68, 2.7, 9.07], [-4.67, 4.5, 10.11], [-4.68, 4.5, 11.07], [-3.12, 3.6, 11.69], [-3.12, 3.6, 12.66], [-4.68, 2.7, 13.69], [-4.68, 4.5, 14.73], [-4.68, 4.5, 15.7], [-3.12, 3.6, 16.27], [-3.12, 3.6, 17.23], [-4.68, 2.7, 18.27], [-4.68, 4.5, 19.31], [-4.68, 4.5, 20.27], [-3.12, 3.58, 20.87], [-3.12, 3.6, 21.82], [-4.68, 2.71, 22.88], [-4.68, 4.5, 23.9], [-4.69, 4.5, 24.86], [-6.23, 3.59, 7.09], [-6.23, 3.6, 8.04], [-7.79, 2.7, 9.07], [-6.23, -3.61, 10.11], [-6.24, -3.61, 11.07], [-6.24, 3.6, 11.69], [-6.24, 3.6, 12.66], [0.0, 0.0, 13.69], [-6.24, -3.6, 14.73], [-6.24, -3.6, 15.7], [-6.24, 3.6, 16.27], [-6.24, 3.6, 17.23], [0.0, 0.0, 18.27], [-6.24, -3.6, 19.31], [-6.24, -3.58, 20.27], [-6.27, 3.61, 20.86], [-6.24, 3.6, 21.82], [-6.24, -5.4, 22.93], [-6.22, -3.6, 23.92], [-6.11, -3.72, 24.87], [-6.23, -1.81, 7.09], [-6.23, -1.81, 8.04], [-1.56, 2.7, 9.07], [-1.55, 4.5, 10.11], [-1.56, 4.5, 11.07], [-6.24, -1.8, 11.69], [-6.24, -1.8, 12.66], [-1.56, 2.7, 13.69], [-1.56, 4.5, 14.73], [-1.56, 4.5, 15.7], [-6.24, -1.8, 16.27], [-6.24, -1.8, 17.23], [-1.56, 2.7, 18.27], [-1.56, 4.5, 19.31], [-1.6, 4.54, 20.27], [-6.32, -1.77, 20.91], [-6.25, -1.8, 21.86], [-1.56, 2.7, 22.93], [-1.58, 4.5, 23.92], [-1.81, 4.65, 24.84], [-1.55, 6.29, 7.09], [-1.55, 6.3, 8.04], [-3.12, 5.4, 9.07], [-1.55, -0.91, 10.11], [-1.56, -0.9, 11.07], [-1.56, 6.3, 11.69], [-1.56, 6.3, 12.66], [-3.12, 5.4, 13.69], [-1.56, -0.9, 14.73], [-1.56, -0.9, 15.7], [-1.56, 6.3, 16.27], [-1.56, 6.3, 17.23], [-3.12, 5.4, 18.27], [-1.56, -0.9, 19.31], [-1.55, -0.9, 20.27], [-1.51, 6.36, 20.91], [-1.56, 6.31, 21.86], [-3.13, 5.4, 22.88], [-1.56, -0.92, 23.92], [-1.74, -0.91, 24.86], [-2.36, -1.33, 48.91], [-5.54, 2.1, 47.11], [-1.64, 0.76, 47.66], [-2.54, 4.97, 47.69], [-4.59, -1.82, 47.65], [-4.79, 4.37, 46.57], [-0.78, 3.2, 46.93], [-1.65, 7.14, 46.51], [-3.94, 0.36, 46.47], [-4.75, 4.47, 44.03], [-0.84, 3.11, 44.29], [-1.64, 7.16, 43.99], [-3.96, 0.4, 43.97], [-2.41, -1.4, 43.22], [-6.31, -0.05, 43.22], [-5.53, -4.1, 43.22], [-3.19, 2.66, 43.22], [-2.41, -1.4, 40.69], [-6.31, -0.04, 40.69], [-5.53, -4.1, 40.69], [-3.19, 2.66, 40.69], [-1.63, 0.86, 39.82], [-5.53, 2.21, 39.82], [-4.75, -1.85, 39.82], [-2.41, 4.91, 39.82], [-1.63, 0.86, 37.29], [-5.53, 2.21, 37.29], [-4.75, -1.85, 37.29], [-2.41, 4.91, 37.29], [-0.85, 3.11, 36.43], [-4.75, 4.46, 36.43], [-3.97, 0.4, 36.43], [-1.63, 7.16, 36.43], [-0.85, 3.11, 33.89], [-4.75, 4.46, 33.89], [-3.97, 0.41, 33.89], [-1.63, 7.16, 33.89], [-6.31, -0.05, 33.03], [-2.41, -1.4, 33.03], [-3.19, 2.66, 33.03], [-5.53, -4.1, 33.03], [-6.3, -0.04, 30.45], [-2.41, -1.38, 30.5], [-3.16, 2.67, 30.5], [-5.52, -4.1, 30.5], [-5.49, 2.24, 29.64], [-1.62, 0.86, 29.68], [-2.44, 4.92, 29.63], [-4.72, -1.88, 29.63], [-5.4, 2.43, 27.09], [-1.61, 0.87, 27.1], [-2.62, 4.92, 27.08], [-4.62, -2.03, 27.08], [-0.81, 3.28, 26.95], [-1.47, 7.07, 26.95], [-4.11, 0.36, 26.95]], "relaxed_positions_A": [[-3.11, -1.81, 7.09], [-3.11, -1.81, 8.04], [-4.68, -2.71, 9.07], [-4.67, -0.91, 10.11], [-4.68, -0.9, 11.07], [-3.12, -1.8, 11.69], [-3.12, -1.8, 12.66], [-4.68, -2.7, 13.69], [-4.68, -0.9, 14.73], [-4.68, -0.9, 15.7], [-3.12, -1.8, 16.27], [-3.12, -1.8, 17.23], [-4.68, -2.7, 18.27], [-4.68, -0.9, 19.31], [-4.7, -0.96, 20.27], [-3.1, -1.77, 20.87], [-3.12, -1.79, 21.83], [-4.67, -2.7, 22.86], [-4.66, -0.89, 23.98], [-4.69, -1.32, 24.84], [-4.67, 0.89, 7.09], [-4.67, 0.9, 8.04], [-6.23, -0.0, 9.07], [-6.23, 1.8, 10.11], [-6.24, 1.8, 11.07], [-4.68, 0.9, 11.69], [-4.68, 0.9, 12.66], [-6.24, 0.0, 13.69], [-6.24, 1.8, 14.73], [-6.24, 1.8, 15.7], [-4.68, 0.9, 16.27], [-4.68, 0.9, 17.23], [-6.24, 0.0, 18.27], [-6.24, 1.8, 19.31], [-6.18, 1.81, 20.27], [-4.68, 0.81, 20.94], [-4.68, 0.88, 21.89], [-6.24, 0.0, 22.98], [-6.25, 1.82, 23.96], [-5.93, 2.0, 24.85], [-1.55, 0.89, 7.09], [-1.55, 0.9, 8.04], [-3.12, -0.0, 9.07], [-3.11, 1.8, 10.11], [-3.12, 1.8, 11.07], [-1.56, 0.9, 11.69], [-1.56, 0.9, 12.66], [-3.12, 0.0, 13.69], [-3.12, 1.8, 14.73], [-3.12, 1.8, 15.7], [-1.56, 0.9, 16.27], [-1.56, 0.9, 17.23], [-3.12, 0.0, 18.27], [-3.12, 1.8, 19.31], [-3.14, 1.78, 20.27], [-1.55, 0.91, 20.94], [-1.56, 0.91, 21.9], [-3.11, -0.0, 22.93], [-3.15, 1.82, 23.95], [-3.07, 2.02, 24.88], [-3.11, 3.59, 7.09], [-3.11, 3.6, 8.04], [-4.68, 2.7, 9.07], [-4.67, 4.5, 10.11], [-4.68, 4.5, 11.07], [-3.12, 3.6, 11.69], [-3.12, 3.6, 12.66], [-4.68, 2.7, 13.69], [-4.68, 4.5, 14.73], [-4.68, 4.5, 15.7], [-3.12, 3.6, 16.27], [-3.12, 3.6, 17.23], [-4.68, 2.7, 18.27], [-4.68, 4.5, 19.31], [-4.68, 4.5, 20.27], [-3.1, 3.57, 20.87], [-3.11, 3.6, 21.83], [-4.68, 2.71, 22.87], [-4.68, 4.51, 23.9], [-4.68, 4.51, 24.86], [-6.23, 3.59, 7.09], [-6.23, 3.6, 8.04], [-7.79, 2.7, 9.07], [-6.23, -3.61, 10.11], [-6.24, -3.61, 11.07], [-6.24, 3.6, 11.69], [-6.24, 3.6, 12.66], [0.0, 0.0, 13.69], [-6.24, -3.6, 14.73], [-6.24, -3.6, 15.7], [-6.24, 3.6, 16.27], [-6.24, 3.6, 17.23], [0.0, 0.0, 18.27], [-6.24, -3.6, 19.31], [-6.24, -3.58, 20.27], [-6.27, 3.6, 20.87], [-6.25, 3.6, 21.83], [-6.24, -5.39, 22.93], [-6.21, -3.58, 23.96], [-6.01, -3.77, 24.88], [-6.23, -1.81, 7.09], [-6.23, -1.81, 8.04], [-1.56, 2.7, 9.07], [-1.55, 4.5, 10.11], [-1.56, 4.5, 11.07], [-6.24, -1.8, 11.69], [-6.24, -1.8, 12.66], [-1.56, 2.7, 13.69], [-1.56, 4.5, 14.73], [-1.56, 4.5, 15.7], [-6.24, -1.8, 16.27], [-6.24, -1.8, 17.23], [-1.56, 2.7, 18.27], [-1.56, 4.5, 19.31], [-1.6, 4.55, 20.26], [-6.33, -1.75, 20.94], [-6.26, -1.79, 21.9], [-1.57, 2.7, 22.94], [-1.56, 4.48, 23.97], [-1.9, 4.71, 24.85], [-1.55, 6.29, 7.09], [-1.55, 6.3, 8.04], [-3.12, 5.4, 9.07], [-1.55, -0.91, 10.11], [-1.56, -0.9, 11.07], [-1.56, 6.3, 11.69], [-1.56, 6.3, 12.66], [-3.12, 5.4, 13.69], [-1.56, -0.9, 14.73], [-1.56, -0.9, 15.7], [-1.56, 6.3, 16.27], [-1.56, 6.3, 17.23], [-3.12, 5.4, 18.27], [-1.56, -0.9, 19.31], [-1.54, -0.9, 20.27], [-1.49, 6.35, 20.94], [-1.55, 6.32, 21.9], [-3.13, 5.4, 22.87], [-1.56, -0.93, 23.95], [-1.82, -0.95, 24.88], [-2.35, -1.33, 48.87], [-5.54, 2.1, 47.06], [-1.63, 0.76, 47.62], [-2.53, 4.97, 47.64], [-4.58, -1.82, 47.61], [-4.78, 4.37, 46.52], [-0.78, 3.2, 46.88], [-1.64, 7.14, 46.46], [-3.93, 0.36, 46.42], [-4.74, 4.47, 43.98], [-0.84, 3.11, 44.25], [-1.64, 7.15, 43.95], [-3.95, 0.4, 43.93], [-2.4, -1.4, 43.18], [-6.3, -0.05, 43.18], [-5.52, -4.1, 43.18], [-3.18, 2.65, 43.18], [-2.4, -1.4, 40.64], [-6.3, -0.05, 40.64], [-5.52, -4.1, 40.64], [-3.18, 2.66, 40.64], [-1.62, 0.85, 39.78], [-5.52, 2.2, 39.78], [-4.74, -1.85, 39.78], [-2.4, 4.91, 39.78], [-1.62, 0.85, 37.24], [-5.52, 2.2, 37.24], [-4.74, -1.85, 37.24], [-2.4, 4.91, 37.24], [-0.84, 3.1, 36.38], [-4.74, 4.46, 36.38], [-3.96, 0.4, 36.38], [-1.62, 7.16, 36.38], [-0.84, 3.11, 33.85], [-4.74, 4.46, 33.85], [-3.96, 0.4, 33.85], [-1.62, 7.16, 33.85], [-6.3, -0.05, 32.98], [-2.4, -1.4, 32.98], [-3.18, 2.65, 32.98], [-5.52, -4.1, 32.98], [-6.3, -0.04, 30.42], [-2.41, -1.38, 30.46], [-3.16, 2.67, 30.46], [-5.52, -4.11, 30.45], [-5.49, 2.22, 29.58], [-1.62, 0.86, 29.61], [-2.42, 4.92, 29.57], [-4.74, -1.87, 29.57], [-5.39, 2.42, 27.05], [-1.63, 0.86, 27.04], [-2.62, 4.93, 27.04], [-4.64, -2.04, 27.04], [-0.83, 3.27, 26.69], [-1.47, 7.08, 26.71], [-4.12, 0.34, 26.69]], "largest_force_eV_per_A": 0.051}, "notes_on_the_results": {"warnings": ["CdS's bare levels, and so the dipole, are those of its partly filled plane, and may be far from a real surface's. So may the line-up, where the crystals hardly bond."]}, "run_times": ["structure search with the learned potential PET-MAD and D3 (196 atoms): 627 s on 16 vCPUs (AMD EPYC).", "r²SCAN+rVV10 potentials and edges of a bulk crystal in our DFT code, 2 runs (2 to 5 atoms): 3 to 13 s each on 16 vCPUs (AMD EPYC, Intel Xeon).", "HSE06 band edges of a bulk crystal in our DFT code, 2 runs (2 to 5 atoms): 7 s each on 16 vCPUs (AMD EPYC, Intel Xeon).", "r²SCAN+rVV10 relaxation of a slab in our DFT code, 5 runs (56 to 196 atoms): 28 to 629 s each on 16 vCPUs (AMD EPYC, Intel Xeon).", "r²SCAN+rVV10 single point of a slab in our DFT code, 5 runs (56 to 196 atoms): 43 to 658 s each on 16 vCPUs (AMD EPYC, Intel Xeon)."]}